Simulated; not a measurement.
{"formula": "GeAs2O7", "space_group": "P-1", "property": "lattice thermal conductivity", "of": {"temperature_K": 300}, "method": {"name": "the phonons' Boltzmann equation with three-phonon, four-phonon and isotope scattering, and wave-like tunnelling between branches, on forces from r²SCAN", "program": "The DFT code, phono3py 4.13 and FourPhonon 1.3, with our own scripts for the force constants", "known_error": "In our test of r²SCAN near 300 K on 44 crystals that are bonded in three dimensions, it lay typically 13% above single crystals' measured values and 50% above polycrystals', and one in ten was off by a factor of 2."}, "notes": ["The crystal is taken as perfectly ordered, and any mixing of its elements on one kind of site, as in a solid solution, would usually lower the conductivity, and greatly if their masses differ widely.", "The conductivity is a mean over directions, for the perfect lattice as it is at 0 K, whether or not that survives to this temperature.", "The force constants were fitted to the forces in 142 randomly displaced supercells, with Born charges found by perturbation theory with r²SCAN.", "The strongest bonds set the cubic forces' share, which says little of a loosely held atom.", "The carriers' medians are weighted by the heat that each mode carries, and that of the free path needn't be the product of the other two. These medians follow whichever modes still carry the heat, so more scattering can raise them.", "The carriers' speed along a direction is only its part that way, and the figures that name no direction are of the mean.", "Branches are counted from the lowest at each wavevector.", "The phonons' mesh has 315 wavevectors, and a listed mode's share of the heat is that of all its equivalent wavevectors together. The modes nearest Γ also stand for the longer waves that the mesh misses, so their shares, and those of the lowest frequencies, depend on the mesh. The four-phonon rates are sampled at random, so the lifetime and share of a mode that is scattered mostly that way can be far off.", "Tunnelling between branches is in the conductivity, and is left out of the shares of the heat and of the medians.", "An element's sites are numbered in the order in which the structure lists them.", "Wavevectors q are in the reciprocal axes of the conventional cell.", "The remaining notes are on the crystal's structure and ground state.", "The gap in r²SCAN is typically 20 to 30% too narrow, by our tests."], "structure": {"cell": {"a": 4.831, "b": 7.012, "c": 7.926, "alpha": 90.84, "beta": 92.68, "gamma": 104.26}, "sites": [["Ge", "1a", 0, 0, 0], ["Ge", "1h", 0.5, 0.5, 0.5], ["As", "2i", 0.0267, 0.6346, 0.2589], ["As", "2i", 0.3987, 0.7642, 0.8084], ["O", "2i", 0.1426, 0.8384, 0.1498], ["O", "2i", 0.1501, 0.3387, 0.5699], ["O", "2i", 0.1949, 0.5398, 0.8786], ["O", "2i", 0.2091, 0.9326, 0.822], ["O", "2i", 0.311, 0.2088, 0.0619], ["O", "2i", 0.3205, 0.5535, 0.2997], ["O", "2i", 0.4425, 0.7309, 0.6022]], "relaxed_in": "r²SCAN", "starting_structure": "a guess, made by putting other elements into another crystal's structure, and relaxing or resizing it with learned potentials"}, "values": {"conductivity_W_per_m_K": 7.0, "conductivity_by_axis_W_per_m_K": {"a": 9.7, "b": 6.5, "c": 5.5}, "principal_conductivities_W_per_m_K": [4.6, 6.3, 10], "isotopically_pure_conductivity_W_per_m_K": 7.0, "conductivity_in_100_nm_grains_W_per_m_K": 4.8, "conductivity_by_axis_within_one_100_nm_grain_W_per_m_K": {"a": 6.6, "b": 4.3, "c": 3.8}, "frequency_below_which_heat_is_carried_in_100_nm_grains_cm-1": {"50%": 88, "90%": 238}, "percent_of_heat_by_the_lowest_three_branches_in_100_nm_grains": 55, "lattice_thermal_diffusivity_mm2_per_s": 3.2, "isochoric_heat_capacity_MJ_per_m3_K": 2.2, "heat_carriers": {"median_free_path_nm": 37, "median_speed_km_per_s": 3.1, "median_lifetime_ps": 12, "percent_of_heat_capacity_that_carries_half_the_heat": 1.2}, "heat_carriers_along_the_best_direction": {"median_speed_km_per_s": 2.6, "median_lifetime_ps": 12, "percent_of_heat_capacity_that_carries_half_the_heat": 0.79}, "heat_carriers_along_the_worst_direction": {"median_speed_km_per_s": 1.8, "median_lifetime_ps": 13, "percent_of_heat_capacity_that_carries_half_the_heat": 0.61}, "frequency_below_which_heat_is_carried_cm-1": {"50%": 62, "90%": 185}, "percent_of_heat_by_frequency_cm-1": {"0 to 50": 36, "50 to 100": 34, "100 to 150": 15, "150 to 200": 6, "200 to 250": 3, "250 to 300": 2, "over 300": 4}, "percent_of_heat_by_branch": {"1": 22, "2": 27, "3": 19, "4": 3, "5": 3, "6": 3, "7 to 60": 22}, "modes_that_carry_the_most_heat": [{"branch": 3, "at": "q = (1/9, 0, 0)", "equivalent_wavevectors": 2, "frequency_cm-1": 48, "speed_km_per_s": 6.0, "lifetime_ps": 45, "percent_of_heat": 4.6}, {"branch": 2, "at": "q = (0, 0, 1/5)", "equivalent_wavevectors": 2, "frequency_cm-1": 31, "speed_km_per_s": 4.6, "lifetime_ps": 53, "percent_of_heat": 3.6}, {"branch": 3, "at": "q = (0, 0, 1/5)", "equivalent_wavevectors": 2, "frequency_cm-1": 42, "speed_km_per_s": 5.8, "lifetime_ps": 21, "percent_of_heat": 2.2}, {"branch": 2, "at": "q = (1/9, −1/7, 0)", "equivalent_wavevectors": 2, "frequency_cm-1": 37, "speed_km_per_s": 4.1, "lifetime_ps": 41, "percent_of_heat": 1.8}, {"branch": 3, "at": "q = (0, 1/7, 0)", "equivalent_wavevectors": 2, "frequency_cm-1": 36, "speed_km_per_s": 5.0, "lifetime_ps": 29, "percent_of_heat": 1.7}, {"branch": 1, "at": "q = (1/9, 0, −1/5)", "equivalent_wavevectors": 2, "frequency_cm-1": 34, "speed_km_per_s": 3.6, "lifetime_ps": 48, "percent_of_heat": 1.6}, {"branch": 2, "at": "q = (0, 1/7, 0)", "equivalent_wavevectors": 2, "frequency_cm-1": 27, "speed_km_per_s": 4.1, "lifetime_ps": 40, "percent_of_heat": 1.6}, {"branch": 2, "at": "q = (1/9, 0, 0)", "equivalent_wavevectors": 2, "frequency_cm-1": 26, "speed_km_per_s": 3.5, "lifetime_ps": 40, "percent_of_heat": 1.4}], "heat_capacity_weighted_anharmonic_linewidth_percent_of_frequency": 1.5, "cubic_forces_at_classical_thermal_displacements_percent_of_harmonic": 14, "four_phonon_percent_of_heat_carrying_phonons_scattering": 16, "tunnelling_percent_of_conductivity": 5}, "ground_state": {"method": "r²SCAN", "program": "dft", "energy_above_hull_meV_per_atom": 0, "magnetic_order": "none"}, "notes_on_the_results": {"notes": ["The direction of the lowest principal value lies 44° from c.", "The conductivity would be 23% higher without four-phonon scattering, and 2% lower in the relaxation-time approximation.", "Our own correction for the longest sound waves, which phono3py's mesh samples poorly, gives 14% of the conductivity.", "The grains' walls are taken to scatter every phonon. The conductivity in grains includes 0.35 W/(m K) of tunnelling, which was calculated again with the walls' scattering added to the modes' widths. The values by axis within one grain include tunnelling.", "Tunnelling isn't calculated again for the mean values without four-phonon scattering and with one isotope of each element, but is held at 0.34 W/(m K).", "By the fitted force constants, the lowest optical mode at Γ is 79 cm⁻¹, with 73% of its kinetic energy on O (32% on O4 and 31% on O5) and 27% on As (19% on As2); and the lowest mode of the waves that double the cell, at q = (0, 1/2, 1/2), is 36 cm⁻¹, with 39% of its kinetic energy on O, 31% on As (19% on As2 and 11% on As1) and 30% on Ge (18% on Ge2 and 12% on Ge1). Under 40 cm⁻¹ the fit can be off by tens of cm⁻¹, and can hide a weak instability. A mode can be low because its atoms are heavy, so these shares needn't show which atom is held most loosely.", "A separate calculation of its harmonic spectrum, by frozen waves, found no imaginary mode at its own wavevectors."]}, "run_times": {"this_property": ["Drawing of randomly displaced supercells: 3 s on 4 vCPUs (AMD EPYC).", "r²SCAN single point, 130 runs: from 6 s (100 atoms, 2 k-points) to 25 s (100 atoms, 2×2×2 k-mesh) on 16 vCPUs (AMD EPYC), summing to 23 min.", "r²SCAN single point, 16 runs (60 atoms, 4 k-points): 13 to 18 s each on 4 vCPUs (AMD EPYC), summing to 4.1 min.", "r²SCAN DFPT permittivity and Born charges with their ground state (20 atoms, 40 k-points, further k-points of its own for the field's response): 23 s on 16 vCPUs (AMD EPYC).", "phono3py and FourPhonon, phonon Boltzmann transport with three-phonon scattering and randomly sampled four-phonon processes, after a fit of force constants to given forces (20 atoms, 315 three-phonon q-points): 17 min on 16 vCPUs (AMD EPYC).", "Together these used 11 vCPU-hours."]}}